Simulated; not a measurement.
{"property": "nucleation of a metal on a surface: a small cluster, flat against heaped", "metal": "Al", "atoms": 6, "substrate": "TiN(111), with a full layer of NH in the places of the next N", "series": ["Al clusters on TiN(111), with a full layer of NH in the places of the next N, by the number of atoms", "Clusters of 6 atoms on TiN(111), with a full layer of NH in the places of the next N, by the metal", "Clusters of 6 Al atoms, by the substrate"], "slab": "The slab was cut from the bulk crystal, with 7 atomic layers, of which 4 are Ti. The lowest 3 are held at the bulk's places. A held layer of O covers its back. Its cell has 120 atoms. The full, ordered layer is an idealised ending.", "method": "Plane-wave PAW DFT, with a dipole correction, a 3×3 k-mesh and 0.15 eV of Gaussian smearing, from which the energies are extrapolated to none. r²SCAN+rVV10 (cutoff 570 eV) chose the structures. RPBE (510 eV) and PBEsol (510 eV) relaxed those again wherever they give a value, with no wider search. All are on r²SCAN+rVV10's lattice. In the DFT code each final energy had a search for lower electronic states with collinear spins, which doesn't try every magnetic order. There is no spin–orbit, zero-point or thermal term, and no vibrations were calculated. The free atom is in each method's lowest state, which needn't be the real atom's.", "search": "The learned potentials PET-MAD-S v1.6.0 and PET-OMat-S v1.0.0 (with D3) and a third one relaxed 598 random, grown and altered starts, some of them as deep as the lone adatom, and any that split or came within 4.3 Å of its periodic image was dropped. r²SCAN+rVV10 at 450 eV on a 2×2 k-mesh shifted off Γ began to relax 27 of their low structures, and went on with 8, of which 5 had the full settings. A potential also chose some of the relaxations' steps, but every structure here ends on DFT's own forces (at most 0.06 eV/Å, or 0.08 in the other relaxed methods).", "definitions": "A cluster is heaped if an atom sits on top of others, or stands over 1.2 Å above one and clearly further from the slab, so an upright one counts. Any other is called flat, and can be tilted, puckered or even three-dimensional. Either may be a saddle. One under which a bond of the slab has parted counts apart, as reacted. Reactions, alloying and defects weren't searched for. But for their difference, the energies are of the lower of flat and heaped, and a positive binding is a gain.", "known_errors": "This method missed our own marks against measurements. In r²SCAN+rVV10, dimers' binding on metals had a median error of 47% (0.09 eV; always guessing the measured median gives 34%), too strong in 6 of 14, with the right sign in 10 of 11 changes over 0.1 eV. Lone atoms' binding, nearly all on metals, had a median error of 26% (0.53 eV; always guessing the measured median gives 15%), too strong in 21 of 26, with the right sign in 48 of 62 changes over 0.1 eV. Whether the flat cluster of six is the lower gave the observed wetting in 50 of 59 pairs, and wrongly said 'wets' in 9 and 'does not wet' in 0, while guessing that metals alone are wetted gets 50. No nitride, silica or passivated face was among these. A search of twice the effort from another seed, on 25 random pairs of this sort, ended over 0.1 eV lower for 8 of 129 structures and as much higher for 1 (by at most 1.2 eV, or 11% of that one's binding against free atoms). It found 6 forms that the first hadn't, and missed 3. With a denser mesh (and a metal one layer thicker) or a wider sheet, the binding per atom of 12 clusters of four against free atoms moved by at most 0.09 eV (2%). Heaped less flat moved by at most 0.11 eV (10% of its mean size), but for one case whose new search missed the lowest heap, by 2.0 eV.", "doubts": ["Some of these results are doubtful; see the notes after them."], "energies_eV": {"heaped less flat, for the whole cluster (positive if flat is lower)": {"r²SCAN+rVV10": -2.26, "RPBE": -2.68, "PBEsol": -1.6}, "binding per atom, against lone adatoms": {"r²SCAN+rVV10": -0.34, "RPBE": -0.19, "PBEsol": -0.43}, "binding of the last atom, against a lone adatom": {"r²SCAN+rVV10": -0.71, "RPBE": -0.44, "PBEsol": -0.96}, "energy per atom over the bulk metal": {"r²SCAN+rVV10": 0.52, "RPBE": 0.52, "PBEsol": 0.47}, "binding per atom, against free atoms": {"r²SCAN+rVV10": 3.22, "RPBE": 2.64, "PBEsol": 3.33}, "binding against two clusters, of 4 and 2 atoms": {"r²SCAN+rVV10": -0.93, "RPBE": -0.45, "PBEsol": -1.33}, "binding against two clusters, of 3 and 3 atoms": {"r²SCAN+rVV10": -0.42, "RPBE": 0.02, "PBEsol": -1.22}}, "agreement_on_the_sign": {"heaped less flat, for the whole cluster (positive if flat is lower)": "all 3 methods agree", "binding per atom, against lone adatoms": "all 3 methods agree"}, "reacted_over_the_lowest_intact_in_r²SCAN+rVV10_eV": -4.31, "structures_in_r²SCAN+rVV10": {"surface_cell_ang": [[10.35, 0.0], [-5.17, 8.96]], "flat": {"shape": "a line", "raised_atoms": 0, "distances_between_neighbours_ang": [2.62, 2.65, 2.67, 2.7, 2.98], "each_atom's_nearest_in_the_slab_ang": ["N 1.95, N 1.98", "N 1.93, N 2.12", "N 1.92, N 2.00, N 2.03", "N 1.96, N 1.99, N 2.04", "N 1.98, N 2.00, N 2.14", "N 1.94, N 2.03"], "heights_over_the_clean_slab's_highest_atom_but_H_ang": [1.57, 1.62, 1.33, 1.3, 1.42, 1.62], "largest_move_of_a_slab_atom_but_H_ang": 0.38, "bader_charge_e": 7.53, "atoms'_Hirshfeld_moments_muB": [0.0, 0.0, 0.0, 0.0, 0.0, 0.0], "moment_of_the_cell_muB": 0.0, "work_function_eV": 4.25, "binding_within_the_cluster_lifted_off_and_frozen_eV": 7.94, "binding_of_that_frozen_cluster_to_the_slab_eV": 9.12, "distance_to_its_periodic_image_ang": 4.4, "atoms_from_its_middle_ang": ["Al 1.19 -0.70 0.09", "Al -1.08 0.77 0.15", "Al -3.49 1.77 -0.15", "Al -6.10 3.21 -0.18", "Al 5.96 -3.04 -0.06", "Al 3.52 -2.01 0.14"], "nearest_slab_atoms_ang": ["N -2.74 3.10 -1.31", "N -0.13 1.65 -1.28", "N 2.57 -2.89 -1.30", "N -0.02 -1.39 -1.27", "N -5.32 4.61 -1.30", "N 5.16 -4.34 -1.31", "N 2.39 0.13 -1.25", "N -7.74 3.14 -1.29", "N 7.57 -2.76 -1.21", "N -5.22 1.64 -1.14", "N 4.99 -1.46 -1.14", "N -2.65 0.23 -1.17", "H 0.50 2.14 -0.65", "H 1.87 -3.32 -0.69", "H 2.71 0.84 -0.58", "H -5.06 5.19 -0.51", "H -2.46 3.74 -0.57", "H 4.65 -4.85 -0.59", "H -0.74 -1.74 -0.64", "H -5.71 0.96 -0.56", "H 8.23 -3.17 -0.55", "H -8.39 3.33 -0.52", "H -2.85 -0.62 -0.63", "H 5.45 -0.75 -0.57", "Ti 5.94 -2.83 -2.63", "Ti 3.32 -1.30 -2.57", "Ti 0.74 0.18 -2.58", "Ti -7.02 4.67 -2.57", "Ti -4.40 3.22 -2.60", "Ti -1.78 1.71 -2.59", "Ti -7.03 1.66 -2.61", "Ti -4.39 0.18 -2.64"]}, "heaped": {"shape": "three-dimensional", "raised_atoms": 3, "distances_between_neighbours_ang": [2.5, 2.53, 2.61, 2.62, 2.73, 2.74, 2.76, 2.89, 3.01, 3.06], "each_atom's_nearest_in_the_slab_ang": ["N 1.89, N 1.95, N 1.98", "N 1.90, N 1.91, N 1.99", "N 1.90, N 1.91, N 1.98", "H 3.24", "H 3.11, N 3.24", "H 3.36"], "heights_over_the_clean_slab's_highest_atom_but_H_ang": [1.23, 1.2, 1.2, 3.43, 3.42, 3.91], "largest_move_of_a_slab_atom_but_H_ang": 0.31, "atoms'_Hirshfeld_moments_muB": [0.0, 0.0, 0.0, 0.1, 0.2, 0.3], "moment_of_the_cell_muB": 0.8, "work_function_eV": 3.83, "binding_within_the_cluster_lifted_off_and_frozen_eV": 10.87, "binding_of_that_frozen_cluster_to_the_slab_eV": 8.45, "distance_to_its_periodic_image_ang": 5.2, "atoms_from_its_middle_ang": ["Al 0.01 -0.67 -1.16", "Al 2.58 0.90 -1.20", "Al -2.58 0.96 -1.19", "Al -1.40 0.25 1.03", "Al 1.33 0.32 1.02", "Al 0.05 -1.77 1.51"], "nearest_slab_atoms_ang": ["N 0.80 -2.01 -2.24", "N -1.76 2.31 -2.24", "N 3.38 2.31 -2.20", "N -4.20 0.89 -2.19", "N 3.39 -0.50 -2.21", "N -1.70 -0.57 -2.10", "N 0.83 0.85 -2.14", "H 1.19 -2.63 -1.53", "H -1.41 2.96 -1.52", "H 0.39 1.64 -1.63", "H -4.91 0.83 -1.46", "H 3.65 -1.19 -1.50", "H 3.68 3.00 -1.50", "H -2.21 -1.36 -1.67", "Ti -3.49 2.45 -3.48", "Ti 4.35 0.91 -3.51", "Ti 1.72 2.46 -3.53", "Ti 1.75 -0.64 -3.56", "Ti -0.87 -2.16 -3.54", "Ti -0.87 0.93 -3.59", "Ti -3.52 -0.62 -3.52", "H -1.67 -3.58 -1.34"]}, "reacted": {"shape": "planar", "distances_between_neighbours_ang": [2.87, 2.87, 2.87, 3.01, 3.01, 3.01, 3.01, 3.01, 3.01], "each_atom's_nearest_in_the_slab_ang": ["N 1.95, N 1.96, N 1.96", "H 1.58, N 1.89, N 1.89, N 1.92", "H 1.58, N 1.89, N 1.89, N 1.92", "N 1.95, N 1.96, N 1.96", "N 1.95, N 1.96, N 1.96", "H 1.58, N 1.89, N 1.89, N 1.92"], "heights_over_the_clean_slab's_highest_atom_but_H_ang": [1.26, 1.1, 1.1, 1.26, 1.26, 1.1], "slab_bonds_parted": {"H–N": 3}, "largest_move_of_a_slab_atom_but_H_ang": 0.27, "bader_charge_e": 12.09, "atoms'_Hirshfeld_moments_muB": [0.3, 0.0, 0.0, 0.3, 0.3, 0.0], "moment_of_the_cell_muB": 1.4, "work_function_eV": 4.08, "distance_to_its_periodic_image_ang": 5.2, "atoms_from_its_middle_ang": ["Al 0.83 -1.44 0.08", "Al -1.73 -3.00 -0.08", "Al 3.46 0.00 -0.08", "Al -1.66 0.00 0.08", "Al 0.83 1.44 0.08", "Al -1.73 3.00 -0.08"], "nearest_slab_atoms_ang": ["H -1.82 -3.15 1.49", "H -1.82 3.15 1.49", "H 3.64 0.00 1.49", "N -3.39 2.99 -1.00", "N 4.28 -1.44 -1.00", "N -3.39 -2.99 -1.00", "N -0.90 -4.43 -1.00", "N -0.90 4.43 -1.00", "N 4.28 1.44 -1.00", "N -0.86 1.49 -0.90", "N -0.86 -1.49 -0.90", "N 1.73 0.00 -0.90", "N -3.31 0.00 -0.96", "N 1.65 -2.86 -0.96", "N 1.65 2.86 -0.96", "H 4.45 -2.03 -0.18", "H -3.98 2.84 -0.18", "H -0.47 4.87 -0.18", "H -0.47 -4.87 -0.18", "H 4.45 2.03 -0.18", "H -3.98 -2.84 -0.18", "H -4.01 0.00 -0.22", "H 2.01 -3.47 -0.22", "H 2.01 3.47 -0.22", "Ti 5.25 0.00 -2.29", "Ti -2.62 4.55 -2.29", "Ti -2.62 -4.55 -2.29", "Ti 2.58 -1.53 -2.30", "Ti -2.61 1.47 -2.30", "Ti 0.03 -3.00 -2.30", "Ti 0.03 3.00 -2.30", "Ti 2.58 1.53 -2.30", "Ti -2.61 -1.47 -2.30", "Ti 0.00 0.00 -2.31", "N 3.47 0.00 -3.44", "N -1.74 3.01 -3.44", "N -1.74 -3.01 -3.44"]}}, "lone_adatom": {"binding_against_the_free_atom_eV": {"r²SCAN+rVV10": 3.56, "RPBE": 2.83, "PBEsol": 3.77}, "in_r²SCAN+rVV10": {"each_atom's_nearest_in_the_slab_ang": ["N 1.90, N 1.90, N 1.90"], "heights_over_the_clean_slab's_highest_atom_but_H_ang": [1.1], "largest_move_of_a_slab_atom_but_H_ang": 0.17, "bader_charge_e": 1.67, "atoms'_Hirshfeld_moments_muB": [0.6], "moment_of_the_cell_muB": 0.7, "work_function_eV": 2.88}}, "free_atom's_unpaired_electrons": {"r²SCAN+rVV10": 1.0, "RPBE": 1.0, "PBEsol": 1.0}, "bulk_metal_cohesive_energy_eV": {"r²SCAN+rVV10": 3.74, "RPBE": 3.16, "PBEsol": 3.81}, "clean_slab_in_r²SCAN+rVV10": {"work_function_eV": 2.51}, "other_runs": "Those of the lone adatom, the clean slab and the other references are in this pair's record of two atoms, and each smaller cluster's in its own.", "notes_on_the_results": {"doubts": ["The lone adatom is only metastable. A separate search found one that stretches or opens a bond of the surface, and is more strongly bound by 1.20 eV in r²SCAN+rVV10 (25% of its binding) and 1.12 eV in RPBE (28% of its binding).", "With 3, 4, 5 and 6 Al a reacted structure lies lower in r²SCAN+rVV10, so the intact ones that the energies use are only metastable."]}, "run_times": ["relaxations with a learned potential, and not DFT, 5 runs (126 atoms): 1 to 25 s each on one shared H100.", "search for a cluster's structures on the learned potential PET-MAD-S v1.6.0 (126 atoms): 638 s on 8 vCPUs (Intel Xeon).", "search for a cluster's structures on the learned potential PET-OMat-S v1.0.0 (126 atoms): 665 s on 8 vCPUs (AMD EPYC).", "r²SCAN+rVV10 points of a first look at a cluster, in the DFT code, 4 runs (126 atoms): 127 to 183 s each on 8 vCPUs (AMD EPYC 9755).", "r²SCAN+rVV10 points of a first look at a cluster (first steps chosen on PET-MAD-S v1.6.0, corrected to them), in the DFT code, 8 runs (126 atoms): 80 to 238 s each on 8 vCPUs (AMD EPYC, AMD EPYC 9755, Intel Xeon).", "r²SCAN+rVV10 points of a first look at a cluster (first steps chosen on PET-OMat-S v1.0.0, corrected to them), in the DFT code, 5 runs (126 atoms): 150 to 220 s each on 8 vCPUs (AMD EPYC 9755).", "r²SCAN+rVV10 points that relax a cluster (first steps chosen on PET-OMat-S v1.0.0, corrected to them), in the DFT code (126 atoms): 415 s on 8 vCPUs (AMD EPYC 9755).", "r²SCAN+rVV10 points that relax a cluster (first steps chosen on PET-MAD-S v1.6.0, corrected to them), in the DFT code (126 atoms): 262 s on 8 vCPUs (AMD EPYC 9755).", "r²SCAN+rVV10 points that relax a cluster, with the search for lower states, in the DFT code, 2 runs (126 atoms): 923 to 1,527 s each on 32 vCPUs (AMD EPYC 9755, Intel Xeon).", "r²SCAN+rVV10 points that relax a cluster, with the search for lower states (first steps chosen on PET-OMat-S v1.0.0, corrected to them), in the DFT code, 2 runs (126 atoms): 1,147 to 2,683 s each on 32 vCPUs (AMD EPYC 9755).", "search for a cluster's structures at the lone adatom's depth, on the learned potential PET-MAD-S v1.6.0, 2 runs (126 atoms): 206 to 272 s each on 16 vCPUs (AMD EPYC, Intel Xeon).", "search for a cluster's structures at the lone adatom's depth, on the learned potential PET-OMat-S v1.0.0, 2 runs (126 atoms): 144 to 319 s each on 16 vCPUs (AMD EPYC, Intel Xeon).", "r²SCAN+rVV10 points that relax a cluster, with the search for lower states (first steps chosen on PET-MAD-S v1.6.0, corrected to them), in the DFT code (126 atoms): 3,212 s on 32 vCPUs (Intel Xeon).", "r²SCAN+rVV10 points of a first look at a cluster (first steps chosen on PET-MAD-S v1.6.0, corrected to them), in the DFT code, 4 runs (126 atoms): 20 to 27 s each on one H100.", "r²SCAN+rVV10 points of a first look at a cluster (first steps chosen on PET-OMat-S v1.0.0, corrected to them), in the DFT code, 5 runs (126 atoms): 18 to 35 s each on one H100.", "RPBE points that relax a cluster, with the search for lower states (first steps chosen on PET-OMat-S v1.0.0, corrected to them), in the DFT code, 2 runs (126 atoms): 362 to 1,023 s each on 32 vCPUs (Intel Xeon).", "PBEsol points that relax a cluster, with the search for lower states (first steps chosen on PET-OMat-S v1.0.0, corrected to them), in the DFT code, 2 runs (126 atoms): 422 to 1,372 s each on 32 vCPUs (AMD EPYC 9755).", "r²SCAN+rVV10 single points of a cluster lifted off its slab, with the search for lower states, in the DFT code, 2 runs (6 atoms): 297 to 411 s each on 8 vCPUs (AMD EPYC 9755)."]}